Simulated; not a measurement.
{"series": "Pairs of F on a site of O with a defect on a site of O in wurtzite BeO, at the charge 0", "what_changes": "the partner", "about": "These values are gathered from the members' own records, and the series may have further members that aren't given here. A pair of members is compared in the methods that have both. The methods disagree on it if two put it in opposite orders, each by more than any stated margin, and it's otherwise too close to tell if one is within that margin. Signs are counted likewise. A percentage is null where the mean size is within the margin. Agreement between methods doesn't show that they're right.", "quantities": [{"quantity": "the relaxation volume, in Å³", "methods_and_checks": ["Plane-wave PAW DFT, from supercells' stresses, with each method on its own lattice. Against measurements, and as a share of their mean size, HSE06 missed the volumes of 12 dopants in Si, Ge, GaAs and diamond by 20% on average, the pressure shifts of 16 levels in Si, Ge, GaAs and InP by 19%, and the traceless dipoles of 6 defects in Si and diamond by 26%, with every clear sign right. Most of those levels' shifts are largely the band's own. No other host was checked, and so no oxide or nitride."], "members": [{"member": "F on a site of O", "HSE06": 8.6, "DD-r²SCAN": 8.4, "r²SCAN": 8.7}, {"member": "a vacancy of O", "HSE06": 1.7, "DD-r²SCAN": 1.7, "r²SCAN": 1.7}], "agreement": {"margin": 0.7, "all methods": {"on_each_member's_sign": {"agree": 2, "disagree": 0}, "on_each_pair's_order": {"agree": 1, "disagree": 0}}, "DD-r²SCAN against HSE06": {"on_each_member's_sign": {"agree": 2, "disagree": 0}, "on_each_pair's_order": {"agree": 1, "disagree": 0}, "mean_difference": -0.1, "mean_absolute_difference_as_percent_of_the_mean_size": 1.9, "mean_absolute_difference_in_changes_between_members_as_percent_of_their_mean_size": 2.9}, "r²SCAN against HSE06": {"on_each_member's_sign": {"agree": 2, "disagree": 0}, "on_each_pair's_order": {"agree": 1, "disagree": 0}, "mean_difference": 0.05, "mean_absolute_difference_as_percent_of_the_mean_size": 1.0, "mean_absolute_difference_in_changes_between_members_as_percent_of_their_mean_size": 1.4}}}]}